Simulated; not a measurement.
{"formula": "Cu2MgSn3S8", "space_group": "R-3m", "property": "Bader charges", "method": {"name": "r²SCAN, with Bader's analysis of the density", "program": "our DFT code", "known_error": "In our tests on over 100 crystals, our DFT code's and VASP's mean charges of an element differed by 0.01 e in the median, and by about 0.3 e at most, in perchlorates, where our DFT code's match a calculation with all the electrons."}, "notes": ["Sites are numbered by element in the order of the structure's list, and are given only where an element's atoms differ by 0.05 e or more.", "A Bader charge is not an oxidation state: in a salt it's usually smaller, and in an alloy it also counts how the atoms share the space.", "Our own script averages the atoms' charges, and gives any maximum of the density on a bond between two like atoms of a non-metal or metalloid to those atoms.", "The values leave out spin–orbit coupling.", "The remaining notes are on the crystal's structure and ground state.", "r²SCAN puts Cu's and Ag's filled d levels too high, so such a compound's gap is typically 0.6 to 1.1 eV too narrow, and can close."], "caution": "The crystal's structure or ground state is in some doubt; see the notes after the results.", "structure": {"cell": {"a": 7.408, "c": 17.951}, "sites": [["Cu", "6c", 0, 0, 0.388], ["Mg", "3a", 0, 0, 0], ["Sn", "9d", 0.5, 0, 0.5], ["S", "6c", 0, 0, 0.2509], ["S", "18h", 0.1606, 0.8394, 0.0849]], "relaxed_in": "r²SCAN", "starting_structure": "a guess, made by putting other elements into another crystal's structure, and relaxing or resizing it with learned potentials"}, "values": {"mean_charges_e": {"Cu": 0.6, "Mg": 1.69, "Sn": 1.66, "S": -0.99}, "charges_of_unlike_sites_e": {"S1": -0.91, "S2": -1.01}, "mean_basin_volumes_Å3": {"Cu": 14.6, "Mg": 5.5, "Sn": 14.7, "S": 25.7}}, "ground_state": {"method": "r²SCAN", "program": "our DFT code", "energy_above_hull_meV_per_atom": 0, "magnetic_order": "none"}, "notes_on_the_results": {"notes": ["The remaining notes are on the crystal's structure and ground state.", "The crystal's relaxation moved far from the starting structure."]}, "run_times": {"this_property": ["Our DFT code, r²SCAN single point with Bader charges (14 atoms, 5×5×5 k-mesh): 24 s on 4 vCPUs (AMD EPYC)."]}}